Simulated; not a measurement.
{"series": "Thermal ALD from TiI4 and Al(CH3)2Cl and then H2", "what_changes": "the film or its face", "about": "These values are gathered from the members' own records, and the series may have further members that aren't given here. A pair of members is compared in the methods that have both. The methods disagree on it if two put it in opposite orders, each by more than any stated margin, and it's otherwise too close to tell if one is within that margin. Signs are counted likewise. A percentage is null where the mean size is within the margin. Agreement between methods doesn't show that they're right.", "quantities": [{"quantity": "the width of the film's window of self-limited growth up to 400 °C, in K (25 for each temperature in it)", "methods_and_checks": ["Our own mean-field simulations of thermal ALD on one face of the film, every 25 °C from 50 to 650 °C, with rate constants from plane-wave DFT: rev-vdW-DF2's structures and vibrations, and each functional's single points. Doses are 10 Pa of the precursor for 2 s and 100 Pa of each co-reactant for 10 s. optB88-vdW is close kin to rev-vdW-DF2, and RPBE has no dispersion, which can give a molecule a false barrier to landing. The model has only the film's own surface and buries free carbon only where a quantity says so, so it can miss the decomposition that ends a real window. It assumes that by-products never return, so that an uphill cycle can run, that a dose of Si or B limits itself, and that just one layer of a compound film can react in a cycle, and mixes freely. It also assumes that H and a co-reactant's own species don't crowd the precursor's, though in DFT's layers they do. Many windows rest on that, so a note gives rev-vdW-DF2's value with shared crowding where it differs. Each cycle has its own list of steps, whose choice can change a carbon-bearing precursor's growth hundreds of times, and decide whether there is any. A full layer can jam, since a step's products need their whole size in it, which can give a false lack of growth. Growth can be very sensitive to those sizes: making one residue 7% smaller cut one cycle's a hundredfold, and giving fragments that differ only in H their own sizes, in place of one, moved some onsets by over 200 K, in several functionals alike. Growth counts as the film's where it's near its composition, the precursor doesn't go on depositing with its residues, and no one foreign solid stays favoured, with over one atom a nm² of its foreign elements on the face, through all the doses (in unlimited growth, the precursor's) of the last cycle, or of most of the last ones where they swing. One usually is after some dose, so a real film may be impure. Growth doesn't count as self-limited where a longer dose of the precursor, or of a co-reactant with Al or Zn, was found to raise the deposit steeply, to several layers. All four functionals put every checked deposition from a halide, a carbonyl or RuO4 too far uphill, by about half of its enthalpy's mean size, so a lack of growth, or etching, may be false even where they agree. This model missed our pass mark against published processes (70% of each outcome right, and temperatures within 50 K, better than guessing their median and 75% in order). So did an earlier version, whose cases guided its changes. It ran at its own doses, on flat faces, and is fitted to no case, but wasn't built blind to any. Growth counted, self-limited or not, at any temperature that the paper tried, unless one foreign solid stayed favoured. The figures are rev-vdW-DF2's. Its new cases are too few for a pass. Of 6 processes that grew the metal, it grew it in 3, but all of those are just old cases with one more dose. In 6 that grew an oxide or a nitride, it grew no metal, but nothing else either. For 7 precursors, its temperatures of decomposition were a mean 219 K from the published ones (42% of the absolute temperature; +162 K with its sign), or 120 K (23%; +40 K) if their carbon can become graphite, against 85 K for guessing their median. Many of the published ones are only upper bounds, and one is disputed. On the old cases, which are no test of the changes, it grew the metal in 19 of the 24 that did (RPBE in 4, and rev-vdW-DF2 in 2 if every adsorbate crowds every other), and wrongly in 3 of the 11 that didn't. It was off by 78 K (16%; +58 K) in 18 lowest reported temperatures of growth, against 47 K for guessing, and by 267 K (50%; +255 K) in 8 of decomposition, or 126 K (24%; +37 K) with graphite, against 86 K. Temperatures outside 50 to 650 °C count as those ends, and without graphite 9 of the 15 precursors didn't decompose below 650 °C. Most of the processes that grew the metal burn the ligands of Ru, Rh or Ir, and none confirms the model's growth from a chloride, or of a silicide or an aluminide. The model also missed our pass mark on published processes for Co, Cu, Ni, Pt, W and four nitrides, with no silicide or aluminide among them. They were listed beforehand, but the model was then changed after runs on closely related cycles, and a few weren't calculated. In rev-vdW-DF2 it grew the metal in 13 of 15 that did (7 if every adsorbate crowds every other, and 4 in RPBE), though two of those were only a Cu precursor's own decomposition. The count stayed at 13 until more of nitrogen's steps were added, which made it 14, but that came after these results had been seen, so the gain is no test. It grew the metal in just 2 of 12 more that had been set aside as poorer tests. It grew a conducting nitride in 2 of 10 that did, and only from 450 °C. Of 28 that gave an oxide, another nitride or nothing, it wrongly grew the conductor in 11 (4 with that crowding), and nothing in 14. With O₂ or O₃ as the only co-reactant, all 12 processes of Co, Cu, Ni and W really gave oxides, but it gave the metal in 7. It was off by a mean 122 K (23% of the absolute temperature; +89 K with its sign) in 11 lowest reported temperatures of growth, most of all on the nitrides, against 79 K for guessing their median. In 11 temperatures of decomposition, many only bounds and none on Cu or Ni, it was off by 264 K (51%; +264 K), or 135 K (26%; +84 K) with graphite, against 66 K. Those figures count as 650 °C the 2 that didn't grow below that, and the 7 that didn't decompose (1 with graphite)."], "members": [{"member": "Al₃Ti(110)", "note": "TiI3 (which is assumed to be as volatile as TiBr3) leaves as fast as its vapour pressure in the model allows at 200 to 275 °C in r²SCAN+rVV10; 200 to 225 °C in optB88-vdW. That rate is an upper bound, and the pressure can be several powers of ten off, so any etching, onset or end of growth there is unsure. In rev-vdW-DF2 at 250 to 400 °C a dose converts or removes nearly all of the main solid in the one layer within reach, so with a deeper reach it might go on. Near or below the simulated amounts of C*, DFT's layers rebuild the face or react, so their saturation is unsure, and a real face may go on reacting.", "rev-vdW-DF2": 0.0, "r²SCAN+rVV10": 0.0, "optB88-vdW": 0.0, "RPBE": 0.0}, {"member": "γ-TiAl(110)", "note": "TiI3 (which is assumed to be as volatile as TiBr3) leaves as fast as its vapour pressure in the model allows at 200 to 225 °C in r²SCAN+rVV10; 200 to 225 °C in optB88-vdW. That rate is an upper bound, and the pressure can be several powers of ten off, so any etching, onset or end of growth there is unsure. Up to 400 °C the film is etched as TiCl4 in only some functionals (200 to 250 °C in rev-vdW-DF2; 125 and 175 to 250 °C in optB88-vdW), so that may be their error. Near or below the simulated amounts of C*, DFT's layers rebuild the face or react, so their saturation is unsure, and a real face may go on reacting.", "rev-vdW-DF2": 0.0, "r²SCAN+rVV10": 0.0, "optB88-vdW": 0.0, "RPBE": 0.0}], "agreement": {"margin": 25.0, "all methods but RPBE": {"on_each_member's_sign": {"agree": 0, "disagree": 0, "too_close_to_tell": 2}, "on_each_pair's_order": {"agree": 0, "disagree": 0, "too_close_to_tell": 1}}, "all methods": {"on_each_member's_sign": {"agree": 0, "disagree": 0, "too_close_to_tell": 2}, "on_each_pair's_order": {"agree": 0, "disagree": 0, "too_close_to_tell": 1}}, "r²SCAN+rVV10 against rev-vdW-DF2": {"on_each_member's_sign": {"agree": 0, "disagree": 0, "too_close_to_tell": 2}, "on_each_pair's_order": {"agree": 0, "disagree": 0, "too_close_to_tell": 1}, "mean_difference": 0.0, "mean_absolute_difference_as_percent_of_the_mean_size": null, "mean_absolute_difference_in_changes_between_members_as_percent_of_their_mean_size": null}, "optB88-vdW against rev-vdW-DF2": {"on_each_member's_sign": {"agree": 0, "disagree": 0, "too_close_to_tell": 2}, "on_each_pair's_order": {"agree": 0, "disagree": 0, "too_close_to_tell": 1}, "mean_difference": 0.0, "mean_absolute_difference_as_percent_of_the_mean_size": null, "mean_absolute_difference_in_changes_between_members_as_percent_of_their_mean_size": null}, "RPBE against rev-vdW-DF2": {"on_each_member's_sign": {"agree": 0, "disagree": 0, "too_close_to_tell": 2}, "on_each_pair's_order": {"agree": 0, "disagree": 0, "too_close_to_tell": 1}, "mean_difference": 0.0, "mean_absolute_difference_as_percent_of_the_mean_size": null, "mean_absolute_difference_in_changes_between_members_as_percent_of_their_mean_size": null}}}]}